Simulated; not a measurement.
{"formula": "La3Ir2Ge7", "space_group": "Cmmm", "property": "orbital make-up of the electronic states", "method": {"name": "r²SCAN, with Löwdin's projections of the states", "program": "our DFT code", "known_error": "In our tests on 61 crystals, our DFT code and VASP agreed within 0.05 eV on a centre and 1 point on a share nine times in ten, but another choice of orbitals often changes a share by 10 to 60% of itself, and typically moves a centre by 0.1 eV, or by 0.3 for an early metal's d and 0.7 for a metal's p."}, "notes": ["Our DFT code projects the states on free atoms' orbitals, made orthogonal by Löwdin's method, and our own script averages over energy, so counts and shares are approximate.", "A shell's centre is the mean energy of the middle 80% of its filled states, over all its element's atoms, and its marks are the means around their 10% and 90% points. Its count includes its share of the bonds, so a formally empty shell has one too.", "Energies are from the Fermi level, and states are counted down to −12 eV, or −17 for La 5d, Ge 4s and Ge 4p. A shell may have gaps between its marks, so its centre is a mean and needn't be a level. Weight in a distant band can pull a mark far out, and the centre too.", "Densities of states are of both spins, and are converged to about 5%, except beside narrow peaks and in dips. Those at the Fermi level are averaged over about 0.1 eV, so beside a steep edge they take in its tail.", "The rest of the states lies in shells that aren't named, such as most elements' outer s, or in no orbital, as between the atoms. Most metals' empty p shells aren't projected on, so their neighbours' counts and shares take in part of that weight.", "The d shell of La is wide enough to take in part of the neighbours' states, so its weight in the filled states and at the Fermi level can be too high.", "The f shell of La is empty in the free atom, so its count is mixed in from other states, and its weight in the filled states and at the Fermi level depends much on the projection.", "These states are calculated without spin–orbit coupling, which would split Ir 5d."], "values": {"filled_shells": {"La 5d": {"electrons_per_atom": 2.2, "centre_eV": -2.89, "lower_mark_eV": -8.7, "upper_mark_eV": -0.5}, "La 4f": {"electrons_per_atom": 0.2, "centre_eV": -1.65, "lower_mark_eV": -5.6, "upper_mark_eV": -0.2}, "Ir 5d": {"electrons_per_atom": 8.0, "centre_eV": -3.26, "lower_mark_eV": -5.5, "upper_mark_eV": -1.2}, "Ge 4s": {"electrons_per_atom": 1.4, "centre_eV": -8.55, "lower_mark_eV": -10.5, "upper_mark_eV": -3.7}, "Ge 4p": {"electrons_per_atom": 2.6, "centre_eV": -3.07, "lower_mark_eV": -7.3, "upper_mark_eV": -0.7}}, "states_at_the_fermi_level_per_eV_per_atom": 0.51, "mean_states_per_eV_per_atom_in_ranges_from_the_fermi_level": {"−1.5 to 0 eV": 0.53, "−0.3 to 0 eV": 0.52, "0 to 0.3 eV": 0.48, "0 to 1.5 eV": 0.36}, "shares_at_the_fermi_level_percent": {"Ge 4p": 41, "La 5d": 23, "Ir 5d": 19, "Ge 4s": 6, "La 4f": 6, "the rest": 4}, "states_at_the_fermi_level_per_eV_per_atom_of_its_element": {"La 5d": 0.47, "La 4f": 0.12, "Ir 5d": 0.6, "Ge 4s": 0.055, "Ge 4p": 0.36}}, "structure": {"cell": {"a": 4.391, "b": 26.215, "c": 4.415}, "sites": [["La", "2a", 0, 0, 0], ["La", "4j", 0, 0.3171, 0.5], ["Ir", "4i", 0, 0.1289, 0], ["Ge", "2c", 0.5, 0, 0.5], ["Ge", "4i", 0, 0.2221, 0], ["Ge", "4i", 0, 0.4141, 0], ["Ge", "4j", 0, 0.086, 0.5]], "relaxed_in": "r²SCAN", "starting_structure": "a guess, made by putting other elements into a known structure and scaling its cell"}, "ground_state": {"method": "r²SCAN", "program": "our DFT code", "energy_above_hull_meV_per_atom": 70, "magnetic_order": "none"}, "notes_on_the_results": {"notes": ["Within 1.5 eV of the Fermi level the density of states, per eV and atom and averaged over about 0.1 eV, is highest (0.60) at −1.00 eV. Within 1.5 eV of the Fermi level it is lowest (0.23) at +0.85 eV."]}, "run_times": {"this_property": ["Our DFT code, r²SCAN single point with density of states (12 atoms, 8×8×8 k-mesh, 15×15×15 k-mesh for the density of states): 1.7 min on 16 vCPUs (AMD EPYC)."]}}